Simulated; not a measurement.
{"formula": "IrO2F", "space_group": "Cc", "property": "plasma frequency and Fermi velocity", "method": {"name": "r²SCAN", "program": "The DFT code and BoltzTraP2 26.3.1", "known_error": "In our tests on 28 metals, its plasma frequencies missed the measured ones by 13% in the median and were mostly too high, most of all in the magnets Fe and FeSn, at 1.7 and 2.6 times the measured."}, "notes": ["BoltzTraP2 interpolated the bands from 1620 irreducible k-points. The sums over the Fermi surface are at 300 K, without spin–orbit coupling. The plasma frequency is Drude's, unscreened. All electrons are taken to have one mean free path λ, which isn't calculated. Correlations that make electrons heavier are left out."], "caution": "Some of these results are doubtful; see the notes after them.", "values": {"plasma_frequency_eV": 0.72, "rms_fermi_velocity_1e5_m_per_s": 1.58, "resistivity_times_mean_free_path_1e-16_ohm_m2": 168, "lowest_plasma_frequency_eV": 0.4, "highest_plasma_frequency_eV": 1.11, "resistivity_times_mean_free_path_along_best_axis_1e-16_ohm_m2": 76.8, "resistivity_times_mean_free_path_along_worst_axis_1e-16_ohm_m2": 418}, "structure": {"cell": {"a": 8.329, "b": 4.998, "c": 5.238, "beta": 122.53}, "sites": [["Ir", "4a", 0, 0.2225, 0], ["O", "4a", 0.0599, 0.0965, 0.7184], ["O", "4a", 0.2394, 0.3669, 0.2475], ["F", "4a", 0.4192, 0.0779, 0.7555]], "relaxed_in": "r²SCAN", "starting_structure": "a guess, made by putting other elements into another crystal's structure, and relaxing or resizing it with learned potentials"}, "ground_state": {"method": "r²SCAN", "program": "dft", "energy_above_hull_meV_per_atom": 54, "magnetic_order": "none"}, "notes_on_the_results": {"notes": ["The plasma frequency is 1.11 eV at 5° from the normal to the bc plane, 0.41 at 5° from c and 0.40 along b, with a root mean square of 0.72. On their own k-mesh, these sums have 0.092 states per eV and atom at the Fermi level.", "The resistivity times λ is 76.8 × 10⁻¹⁶ Ω m² at 4° from the normal to the bc plane, 415 at 4° from c and 418 along b, with a harmonic mean of 168.", "In this method it has few carriers, whose number rests on a slight overlap of the bands, so these figures are only rough.", "The remaining notes are on the crystal's structure and ground state.", "The ground state's bands, in r²SCAN, touch or overlap only slightly, and that functional can close a real gap.", "Spin–orbit coupling takes the ground state's density of states at the Fermi level from 0.14 to 0.28 per eV per atom."]}, "run_times": {"this_property": ["r²SCAN single point with band energies, 5 runs (8 atoms, 8×8×8 k-mesh): from 11 s (bands at 234 k-points) to 32 s (bands at 1,620 k-points) on 16 vCPUs (AMD EPYC), summing to 81 s.", "BoltzTraP2, band interpolation and Boltzmann transport, 3 runs (8 atoms, 4 bands): from 3 s (234 irreducible k-points) to 10 s (1,620 irreducible k-points) on 4 vCPUs (Intel Xeon), summing to 16 s.", "Together these used 23 vCPU-minutes."]}}